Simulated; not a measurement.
{"material": "amorphous Si₇₀Ta₃₀ oxynitride with 18% N", "family": "silicate, aluminate and oxynitride glasses", "design": {"Al": 0, "Mg": 0, "Sr": 0, "La": 0, "Y": 0, "Sc": 0, "Ta": 30, "Ti": 0, "nitrogen": 18}, "nominal_atomic_percent": {"Si": 23.55, "Ta": 10.09, "O": 54.41, "N": 11.94}, "method": "One small cell of this glass, which a learned potential quenched from the melt. r²SCAN in the DFT code relaxed the atoms without spin, in a cell whose volume the potential had set, and HSE06 was run on the result. A gap lies between a cell's highest filled and lowest empty levels at Γ, so tail and defect states count. The formation energy is from the elements' crystals and O₂ and N₂ molecules, with no correction. The quench is many orders of magnitude faster than any real melt's, and the glass has no hydrogen or pores, so a deposited film may be denser or lighter. This composition may crystallise, unmix or lose nitrogen when it is really melted.", "check_against_measurements": "None of these values has been checked against measurements.", "atoms_in_the_cell": {"N": 10, "O": 43, "Si": 19, "Ta": 8}, "shows_crystalline_order": false, "formation_energy_ev_per_atom": -2.476, "r2scan_gap_ev": 2.637, "hse06_gap_ev": 3.53, "relaxation": {"converged": true, "steps": 13, "energy_change_ev": -0.304, "largest_force_left_ev_per_angstrom": 0.034}, "structure_from_the_learned_potential": {"cubic_cell_side_angstrom": 10.558, "positions_angstrom": {"N": [[5.466, 8.847, 10.208], [4.371, 0.859, 0.75], [6.897, 1.818, 1.253], [5.622, 10.34, 7.071], [3.335, 9.434, 5.643], [8.4, 2.776, 9.441], [7.571, 0.236, 8.621], [7.108, 7.605, 7.561], [9.122, 8.773, 5.989], [0.336, 3.989, 8.718]], "O": [[0.151, 5.911, 6.777], [3.135, 2.48, 3.432], [2.537, 8.774, 8.701], [5.719, 2.844, 9.598], [3.289, 7.971, 3.257], [3.218, 5.368, 3.117], [1.131, 6.509, 9.105], [9.535, 4.667, 0.757], [7.372, 4.266, 2.352], [9.125, 6.195, 8.8], [4.205, 6.573, 9.495], [4.345, 1.494, 5.558], [6.95, 4.844, 8.19], [7.1, 6.987, 2.416], [6.862, 8.254, 4.657], [9.318, 7.277, 1.055], [2.199, 6.725, 1.114], [4.768, 6.774, 1.396], [8.551, 9.7, 0.163], [6.612, 2.495, 7.304], [6.843, 6.522, 10.109], [1.113, 8.373, 4.7], [5.773, 2.687, 3.724], [9.684, 5.624, 3.436], [1.916, 0.595, 1.991], [10.259, 0.756, 4.859], [1.475, 3.112, 0.766], [3.124, 0.605, 7.711], [1.557, 0.215, 9.917], [0.672, 10.153, 7.468], [8.434, 9.194, 2.67], [4.428, 3.333, 1.174], [8.356, 6.147, 5.607], [9.408, 3.268, 5.478], [2.984, 6.633, 5.44], [3.088, 9.138, 0.762], [7.922, 0.975, 5.861], [1.279, 4.683, 4.786], [9.942, 1.449, 0.444], [8.338, 2.034, 3.48], [5.707, 9.324, 2.281], [3.92, 4.099, 5.247], [0.368, 9.217, 1.217]], "Si": [[2.767, 8.156, 4.814], [2.827, 5.187, 4.704], [4.729, 9.758, 0.976], [6.938, 0.942, 7.126], [0.009, 5.571, 8.359], [7.069, 2.715, 2.733], [9.329, 8.866, 1.314], [3.379, 6.707, 2.262], [7.854, 7.688, 5.89], [1.666, 10.077, 0.848], [5.4, 7.124, 10.51], [6.965, 8.491, 3.032], [1.983, 10.281, 8.417], [4.043, 0.13, 6.393], [5.401, 2.212, 0.495], [8.983, 1.766, 4.932], [4.341, 2.701, 4.513], [7.543, 6.275, 8.61], [6.985, 3.303, 8.662]], "Ta": [[2.536, 7.334, 9.906], [8.546, 5.762, 1.984], [0.108, 9.634, 5.716], [10.267, 3.279, 10.299], [8.203, 1.067, 10.428], [9.989, 5.059, 5.259], [6.421, 9.247, 8.457], [2.884, 2.22, 1.601]]}}, "structure_relaxed_by_dft": {"cubic_cell_side_angstrom": 10.558, "positions_angstrom": {"N": [[5.417, 8.919, 10.166], [4.323, 0.869, 0.791], [6.853, 1.823, 1.259], [5.663, 10.284, 7.055], [3.127, 9.496, 5.692], [8.332, 2.749, 9.485], [7.595, 0.267, 8.574], [7.187, 7.65, 7.49], [9.264, 8.855, 5.998], [0.282, 3.88, 8.777]], "O": [[0.2, 5.76, 6.799], [3.108, 2.444, 3.506], [2.352, 8.762, 8.776], [5.661, 2.84, 9.608], [3.339, 8.001, 3.28], [3.364, 5.393, 3.139], [1.131, 6.357, 9.142], [9.471, 4.663, 0.718], [7.397, 4.24, 2.424], [9.114, 6.136, 8.764], [4.131, 6.621, 9.475], [4.345, 1.461, 5.61], [6.914, 4.837, 8.185], [7.142, 6.988, 2.519], [6.965, 8.385, 4.661], [9.272, 7.236, 1.011], [2.234, 6.688, 1.162], [4.807, 6.84, 1.368], [8.438, 9.605, 0.034], [6.58, 2.485, 7.3], [6.794, 6.634, 9.987], [1.091, 8.286, 4.654], [5.756, 2.656, 3.748], [9.773, 5.659, 3.367], [1.881, 0.554, 2.025], [10.331, 0.792, 4.828], [1.405, 3.076, 0.877], [3.235, 0.544, 7.832], [1.595, 0.309, 9.95], [0.702, 10.309, 7.474], [8.45, 9.216, 2.57], [4.342, 3.317, 1.18], [8.494, 6.242, 5.545], [9.431, 3.296, 5.414], [3.042, 6.646, 5.449], [3.055, 9.126, 0.783], [7.953, 0.99, 5.836], [1.335, 4.742, 4.711], [9.86, 1.356, 0.506], [8.342, 1.994, 3.465], [5.715, 9.334, 2.256], [3.931, 4.079, 5.279], [0.331, 9.19, 1.082]], "Si": [[2.736, 8.159, 4.819], [2.903, 5.21, 4.702], [4.693, 9.773, 0.972], [6.954, 0.935, 7.096], [10.546, 5.457, 8.371], [7.058, 2.683, 2.753], [9.275, 8.832, 1.182], [3.434, 6.742, 2.274], [7.977, 7.78, 5.864], [1.645, 10.093, 0.833], [5.35, 7.194, 10.448], [7.004, 8.533, 3.021], [1.974, 10.321, 8.455], [4.033, 0.085, 6.444], [5.344, 2.22, 0.511], [9.031, 1.756, 4.903], [4.342, 2.669, 4.565], [7.534, 6.29, 8.525], [6.93, 3.287, 8.671]], "Ta": [[2.449, 7.299, 9.936], [8.539, 5.754, 2.018], [0.268, 9.686, 5.7], [10.239, 3.248, 10.378], [8.165, 1.066, 10.454], [10.056, 5.064, 5.2], [6.496, 9.266, 8.498], [2.835, 2.197, 1.686]]}}, "run_times": ["a learned potential's quench at 7 K/ps in LAMMPS, 4 melts to a run, 4 runs (398 to 401 atoms): 4,054 to 4,330 s each on 4 vCPUs (AMD EPYC).", "a learned potential's quench of 6 small cells in LAMMPS (80 atoms): 198 s on 4 vCPUs (AMD EPYC).", "r²SCAN relaxation, 6 runs (80 to 83 atoms): 36 to 153 s each on 16 vCPUs (AMD EPYC, Intel Xeon).", "r²SCAN single point, 6 runs (80 to 83 atoms): 5 to 20 s each on 16 vCPUs (AMD EPYC, Intel Xeon).", "HSE06 single point, 6 runs (80 to 83 atoms): 13 to 25 s each on 16 vCPUs (AMD EPYC, Intel Xeon)."]}